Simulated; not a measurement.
{"material": "P-43m Cu₃TaTe₄(100) on Fm-3m SrS(100)", "family": "junctions of semiconductors and insulators", "design": {"substrate": "SrS", "film": "Cu3TaTe4", "fit": 1}, "method": "One abrupt interface between two stoichiometric slabs in vacuum, at 0 K, with the film strained to the substrate. Indices are on the axes of each space group's standard setting. Each crystal was relaxed beforehand in r²SCAN+rVV10 in VASP. The learned potential PET-MAD ranked its faces and endings, and with D3 chose the arrangement, and but for magnetic metals and some other magnets set the film's thinning and inner displacements and each slab's far face, which DFT holds as they are. r²SCAN+rVV10 in our DFT code (PAW, 480 eV, dipole correction) relaxed up to 6 Å on each side of the interface, and the same atoms of each slab alone, for up to three pairs of endings. The values are those of the pair with the highest work of separation less the cost of its two cuts, which is the potential's less what the bare slabs gain in DFT. That pair's bare film is then compared, by its shape, with a table, made once beforehand, of the substrates that this library's calculations relaxed for the same cut of its face. Here the most like of them lies clearly above the lowest in a cell that tiles this one, of those with no more paired anions. So the film is also started from that lowest slab, strained to fit, and relaxed and run in the same way as the search's. It ends 0.15 J/m² lower, so the work of separation, the film's bare levels and the dipole are that film's. The field that carries the film's band edges to the interface in the joined cell is still fitted with the search's own film. Band edges are those of the unstrained bulk crystals in HSE06, plus any spin–orbit shift, lined up by the atoms' potentials in each slab's middle, and followed to the interface along any field there. The spin–orbit shifts of SrS and Cu₃TaTe₄ are from r²SCAN in VASP.", "check_against_measurements": {"summary": "The valence offsets were compared with published measurements on 103 pairs, whatever face was measured, and the conduction offsets on 40, many of them derived from measured gaps. They were 0.91 and 0.93 eV off (root mean square). Half of the valence offsets were within 0.38 eV, but 19 missed by over 1 eV, and the worst by 3.9 eV. Sorted afterwards, those with a face that is said to be made neutral by a partly filled plane, or with a warning of a field, did no better than predicting no change, and those with a gap of over 6 eV were about 1.2 eV off. The work and the dipole are unchecked. About a fifth of the library was added after this comparison: most of its magnets, ordered alloys and semimetals, every crystal of over 24 atoms, and those with Pr, Nd or a noble gas.", "properties": {"valence offset": {"bar": "missed, with a mean error in a change of 0.92 eV, against a bar of 0.35 and 1.76 for predicting no change", "least_change_taken_as_resolved": "0.95 eV"}, "conduction offset": {"bar": "missed, with a mean error in a change of 0.70 eV, against a bar of 0.35 and 1.42 for predicting no change", "least_change_taken_as_resolved": "0.95 eV"}}}, "known_limit": "Our DFT code often warns that a k-mesh, which is shifted off Γ, lacks the crystal's symmetry. For 107 bulk crystals with that warning, the HSE06 gaps were within 0.1 eV of VASP's. Its effect on the slabs is untested.", "warnings": ["Nothing tests how far the two crystals would react in time, or whether this interface could be grown. Other faces, endings or oxygen contents can give very different values."], "caution": "Some of these results are doubtful; see the notes after them.", "substrate": {"formula": "SrS", "space_group": "Fm-3m", "lattice_lengths_A": [6.025, 6.025, 6.025], "face": "(100)", "cells_in_the_ending": 1, "outer_planes_before_relaxing": "SrS, SrS at 3.0 Å", "on_the_relaxed_bare_face": "each element's outermost atom lies at a depth of 0.0 Å for S and 0.0 Å for Sr", "hse06_gap_eV": 3.42, "r2scan_rvv10_gap_without_spin_orbit_coupling_eV": 2.86, "spin_orbit_coupling_included": true, "bare_ionisation_energy_eV": 5.1, "bare_electron_affinity_eV": 1.68}, "film": {"formula": "Cu3TaTe4", "space_group": "P-43m", "lattice_lengths_A": [5.907, 5.907, 5.907], "face": "(100)", "cells_in_the_ending": 2, "outer_planes_before_relaxing": "Cu, Te₄ at 1.4 Å, Cu₄Ta₂ at 3.0 Å", "on_the_relaxed_bare_face": "each element's outermost atom lies at a depth of 0.0 Å for Te, 1.5 Å for Cu and 1.6 Å for Ta", "note": "The lattice lengths are the unstrained crystal's, and the bare levels the strained film's.", "hse06_gap_eV": 1.63, "r2scan_rvv10_gap_without_spin_orbit_coupling_eV": 1.26, "spin_orbit_coupling_included": true, "bare_ionisation_energy_eV": 5.46, "bare_electron_affinity_eV": 3.82}, "fit": "2 cells of Cu₃TaTe₄(100) on 4 of SrS(100), with [010] along [001], in 72.6 Å² and 112 atoms; the film is strained by +2.0% and +2.0% in the plane and −1.5% along its normal", "values": {"valence_offset_eV": 0.66, "conduction_offset_eV": -1.12, "work_of_separation_J_per_m2": 0.55, "shortest_distance_across_A": 2.21, "interface_dipole_eV": 1.02, "alignment": "straddling (type I), with the lower conduction edge in Cu₃TaTe₄ and the higher valence edge in Cu₃TaTe₄"}, "standard_errors": {}, "definitions": {"valence_offset_eV": "The film's valence edge less the substrate's.", "conduction_offset_eV": "The film's conduction edge less the substrate's.", "work_of_separation_J_per_m2": "The energy to part the interface into two relaxed slabs, with the film still strained.", "shortest_distance_across_A": "The shortest distance between an atom of the substrate and one of the film.", "interface_dipole_eV": "How far joining raises the film's levels against the substrate's, from where a common vacuum level puts them."}, "search": ["the learned potential PET-MAD, with D3's dispersion, relaxed 32 placings, and has a work of separation of 0.75 J/m² for this one, against its own bare slabs", "SrS ends, before relaxing and in one cell of its face, in SrS, SrS at 3.0 Å", "Cu₃TaTe₄(100) is made neutral by a partly filled outer plane, and ends, before relaxing and in 2 cells of its face, in Cu, Te₄ at 1.4 Å, Cu₄Ta₂ at 3.0 Å"], "other_endings": [], "bonding": "shortest distance across 2.21 Å (Cu–S, the film's atom first); contacts within 1.17 times their covalent radii and 0.7 Å of both atoms' shortest: Cu–S 1.4 per nm² at 2.21 Å, Te–Sr 5.5 per nm² at 3.49–3.56 Å", "structure": {"cell_A": [[4.26, 4.26, 0.0], [-8.521, 8.521, 0.0], [0.0, 0.0, 53.76]], "symbols": "Sr S Sr S Sr S Sr S Sr S Sr S Sr S Sr S Sr S Sr S Sr S Sr S Sr S Sr S Sr S Sr S Sr S Sr S Sr S Sr S Sr S Sr S Sr S Sr S Cu Te Te Te Te Cu Cu Ta Cu Cu Ta Te Te Te Te Cu Cu Te Te Te Te Cu Cu Ta Cu Cu Ta Te Te Te Te Cu Cu Te Te Te Te Cu Cu Ta Cu Cu Ta Te Te Te Te Cu Cu Te Te Te Te Cu Cu Ta Cu Cu Ta Te Te Te Te Cu", "substrate_atoms": 48, "positions_from_the_learned_potential_A": [[-2.13, 6.39, 6.97], [-4.26, 8.52, 6.92], [-4.26, 4.26, 9.91], [-2.13, 6.39, 9.92], [-2.13, 6.39, 12.93], [-4.26, 4.26, 12.93], [-4.26, 4.26, 15.94], [-2.13, 6.39, 15.94], [-2.14, 6.38, 18.96], [-0.01, 8.51, 18.96], [-0.02, 8.5, 21.95], [-2.14, 6.37, 21.99], [-6.39, 6.39, 6.97], [-8.52, 8.52, 6.92], [-4.26, 8.52, 9.91], [-6.39, 6.39, 9.92], [-6.39, 6.39, 12.93], [-4.26, 8.52, 12.93], [-4.26, 8.52, 15.94], [-6.39, 6.39, 15.94], [-2.14, 10.66, 18.98], [-4.24, 8.5, 18.96], [-4.32, 8.57, 22.0], [-6.38, 6.39, 21.9], [-6.39, 10.65, 6.97], [0.0, 4.26, 6.92], [-8.52, 8.52, 9.91], [2.13, 2.13, 9.92], [2.13, 2.13, 12.93], [0.0, 0.0, 12.93], [0.0, 0.0, 15.94], [2.13, 2.13, 15.94], [-6.38, 10.65, 18.95], [0.0, 0.01, 18.93], [-8.51, 8.53, 21.98], [2.14, 2.15, 21.86], [-2.13, 2.13, 6.97], [-4.26, 4.26, 6.92], [0.0, 4.26, 9.91], [-2.13, 2.13, 9.92], [-2.13, 2.13, 12.93], [0.0, 4.26, 12.93], [0.0, 4.26, 15.94], [2.13, 6.39, 15.94], [2.14, 6.38, 18.98], [-0.01, 4.28, 18.94], [0.07, 4.19, 21.93], [-2.14, 2.16, 21.9], [-6.37, 9.37, 46.84], [2.14, 3.09, 45.77], [-6.35, 7.13, 45.77], [-2.09, 7.27, 45.8], [-2.12, 2.95, 45.8], [-0.02, 2.96, 44.28], [-4.23, 11.5, 44.28], [-6.36, 9.37, 44.23], [-4.18, 7.27, 44.27], [0.03, 7.24, 44.28], [-2.1, 5.11, 44.31], [-4.17, 9.38, 42.76], [-0.03, 0.84, 42.76], [0.08, 5.1, 42.77], [-4.28, 5.12, 42.78], [-6.36, 9.37, 41.36], [-2.1, 5.11, 41.36], [2.15, 3.03, 39.95], [-6.36, 7.19, 39.95], [-2.11, 7.3, 39.95], [-2.1, 2.93, 39.95], [0.03, 2.98, 38.45], [-4.23, 11.5, 38.45], [-6.36, 9.37, 38.45], [-4.23, 7.24, 38.45], [0.03, 7.24, 38.45], [-2.1, 5.11, 38.45], [-4.17, 9.37, 36.95], [-0.03, 0.85, 36.95], [0.09, 5.11, 36.95], [-4.29, 5.11, 36.95], [-6.36, 9.37, 35.54], [-2.1, 5.11, 35.54], [2.15, 3.03, 34.13], [-6.36, 7.19, 34.13], [-2.11, 7.3, 34.13], [-2.1, 2.93, 34.13], [0.03, 2.98, 32.63], [-4.23, 11.5, 32.63], [-6.36, 9.37, 32.63], [-4.23, 7.24, 32.63], [0.03, 7.24, 32.63], [-2.1, 5.11, 32.63], [-4.17, 9.37, 31.13], [-0.03, 0.85, 31.13], [0.09, 5.11, 31.13], [-4.29, 5.11, 31.13], [-6.36, 9.37, 29.72], [-2.1, 5.11, 29.72], [2.14, 3.03, 28.3], [-6.37, 7.19, 28.33], [-2.09, 7.29, 28.31], [-2.11, 2.93, 28.31], [0.01, 2.98, 26.8], [-4.24, 11.51, 26.83], [-6.37, 9.36, 26.8], [-4.23, 7.28, 26.85], [0.04, 7.27, 26.81], [-2.1, 5.11, 26.81], [-4.18, 9.38, 25.34], [-0.03, 0.84, 25.33], [0.1, 5.14, 25.3], [-4.32, 5.16, 25.32], [-2.11, 5.71, 24.1]], "relaxed_positions_A": [[-2.13, 6.39, 6.97], [-4.26, 8.52, 6.92], [-4.26, 4.26, 9.91], [-2.13, 6.39, 9.92], [-2.13, 6.39, 12.93], [-4.26, 4.26, 12.93], [-4.26, 4.26, 15.94], [-2.13, 6.39, 15.94], [-2.14, 6.37, 18.93], [-0.01, 8.5, 18.96], [-0.02, 8.49, 21.91], [-2.14, 6.36, 22.0], [-6.39, 6.39, 6.97], [-8.52, 8.52, 6.92], [-4.26, 8.52, 9.91], [-6.39, 6.39, 9.92], [-6.39, 6.39, 12.93], [-4.26, 8.52, 12.93], [-4.26, 8.52, 15.94], [-6.39, 6.39, 15.94], [-2.14, 10.65, 18.97], [-4.24, 8.5, 18.96], [-4.32, 8.56, 21.97], [-6.38, 6.37, 21.93], [-6.39, 10.65, 6.97], [0.0, 4.26, 6.92], [-8.52, 8.52, 9.91], [2.13, 2.13, 9.92], [2.13, 2.13, 12.93], [0.0, 0.0, 12.93], [0.0, 0.0, 15.94], [2.13, 2.13, 15.94], [-6.38, 10.64, 18.94], [0.01, -0.0, 18.94], [-8.5, 8.51, 21.95], [2.14, 2.14, 21.88], [-2.13, 2.13, 6.97], [-4.26, 4.26, 6.92], [0.0, 4.26, 9.91], [-2.13, 2.13, 9.92], [-2.13, 2.13, 12.93], [0.0, 4.26, 12.93], [0.0, 4.26, 15.94], [2.13, 6.39, 15.94], [2.14, 6.38, 18.96], [-0.01, 4.27, 18.94], [0.07, 4.19, 21.9], [-2.14, 2.15, 21.93], [-6.37, 9.39, 46.87], [2.14, 3.11, 45.79], [-6.35, 7.15, 45.8], [-2.09, 7.29, 45.82], [-2.12, 2.97, 45.82], [-0.02, 2.98, 44.3], [-4.23, 11.52, 44.3], [-6.36, 9.39, 44.26], [-4.18, 7.29, 44.3], [0.03, 7.26, 44.31], [-2.1, 5.13, 44.34], [-4.17, 9.4, 42.79], [-0.03, 0.86, 42.79], [0.07, 5.12, 42.8], [-4.28, 5.14, 42.81], [-6.37, 9.39, 41.39], [-2.11, 5.13, 41.39], [2.15, 3.05, 39.98], [-6.36, 7.21, 39.98], [-2.11, 7.32, 39.98], [-2.1, 2.95, 39.98], [0.02, 3.0, 38.48], [-4.23, 11.52, 38.48], [-6.36, 9.39, 38.47], [-4.24, 7.26, 38.48], [0.03, 7.26, 38.48], [-2.1, 5.13, 38.47], [-4.17, 9.39, 36.98], [-0.03, 0.87, 36.98], [0.09, 5.13, 36.98], [-4.29, 5.13, 36.98], [-6.37, 9.39, 35.57], [-2.11, 5.13, 35.57], [2.15, 3.05, 34.15], [-6.36, 7.21, 34.16], [-2.11, 7.32, 34.15], [-2.1, 2.95, 34.16], [0.02, 3.0, 32.66], [-4.23, 11.52, 32.66], [-6.36, 9.39, 32.65], [-4.24, 7.26, 32.66], [0.03, 7.26, 32.66], [-2.1, 5.13, 32.65], [-4.17, 9.39, 31.15], [-0.03, 0.87, 31.16], [0.09, 5.13, 31.15], [-4.29, 5.13, 31.16], [-6.37, 9.39, 29.74], [-2.11, 5.13, 29.74], [2.14, 3.05, 28.32], [-6.37, 7.21, 28.35], [-2.09, 7.31, 28.34], [-2.1, 2.95, 28.33], [0.01, 2.99, 26.82], [-4.24, 11.53, 26.85], [-6.37, 9.38, 26.81], [-4.23, 7.32, 26.87], [0.04, 7.29, 26.84], [-2.1, 5.13, 26.84], [-4.19, 9.41, 25.34], [-0.02, 0.86, 25.33], [0.09, 5.17, 25.33], [-4.3, 5.19, 25.34], [-2.11, 5.68, 24.1]], "largest_force_eV_per_A": 0.022}, "notes_on_the_results": {"warnings": ["Cu₃TaTe₄'s bare levels, and so the dipole, are those of its partly filled plane, and may be far from a real surface's. So may the line-up, where the crystals hardly bond.", "Alone, the slab of Cu₃TaTe₄ has rearranged, moving an atom of Cu by 4.1 Å. Its bare levels are that slab's, and the work is measured against it.", "The joined cell is the search's own, and wasn't started again from the lower bare film, so it may not be the lowest. A lower one would have a higher work, and could have another line-up and dipole.", "The comparison with measurements had each search's own bare slabs and joined cell, so it doesn't test a work that is found this way."]}, "run_times": ["structure search with the learned potential PET-MAD and D3 (112 atoms): 113 s on 16 vCPUs (AMD EPYC).", "r²SCAN+rVV10 potentials and edges of a bulk crystal in our DFT code, 2 runs (2 to 8 atoms): 4 to 8 s each on 16 vCPUs (AMD EPYC).", "HSE06 band edges of a bulk crystal in our DFT code, 2 runs (2 to 8 atoms): 4 to 18 s each on 16 vCPUs (AMD EPYC).", "r²SCAN+rVV10 relaxation of a slab in our DFT code, 3 runs (48 to 112 atoms): 40 to 586 s each on 16 vCPUs (AMD EPYC, Intel Xeon).", "r²SCAN+rVV10 single point of a slab in our DFT code, 3 runs (48 to 112 atoms): 17 to 147 s each on 16 vCPUs (AMD EPYC).", "r²SCAN+rVV10 relaxation of the film that starts from the table's slab in our DFT code (64 atoms): 210 s on 16 vCPUs (Intel Xeon).", "r²SCAN+rVV10 single point of the film that starts from the table's slab in our DFT code (64 atoms): 155 s on 16 vCPUs (Intel Xeon).", "HSE06 band edges of SrS, at listed points and over the zone, in our DFT code (2 atoms): 5 s on 16 vCPUs (AMD EPYC).", "HSE06 band edges of Cu₃TaTe₄, at listed points and over the zone, in our DFT code (8 atoms): 28 s on 16 vCPUs (AMD EPYC)."]}